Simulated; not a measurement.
{"property": "local vibrational modes of a defect", "host": "wurtzite ZnO", "formula": "ZnO", "defect": "an interstitial O", "symbol": "O_i", "charge": "+1", "space_group_of_the_host": "P6_3mc", "series": ["Local modes of an interstitial atom in wurtzite ZnO", "Local modes of O_i in wurtzite ZnO, by charge", "Local modes of O_i(+1) across hosts"], "method": "Every value is calculated by DFT, and not measured, in the plane-wave PAW program VASP 6.6.1, and is in the meta-GGA r²SCAN unless it's under another method's name. The cell has 72 sites, on the lattice of r²SCAN in our DFT code, with one mean-value k-point, a cutoff of 500 eV and the PAW files O_GW_new and Zn_GW. Its charge has a uniform background, and its forces no correction for that. Each run began with a rough one in PBEsol, from neutral atoms, whose mismatch in charge can set off a BRMIX warning there. The form and spin that it starts from were the lowest at this charge in HSE06, in a search of many sites, shapes and spins in our DFT code, in which this charge is stable for some Fermi levels. That leaves out states whose carrier spreads into the host's bands. Such a search misses a lower form in about 4% of cases. r²SCAN relaxed that start, and moved the light atom (O#1) by ±0.02 Å along three axes. The other force constants began as the perfect supercell's in r²SCAN, with guessed springs for new bonds. Those that a local mode needs were then calculated, by further moves along it, until at least 95% of it lay along calculated moves. That analysis is by our own code. To compare methods, the screened hybrid HSE06 and the GGAs PBEsol and RPBE were each set to relax the defect in that cell, and to move it there along the highest of those modes, up to three (only the highest of a degenerate set), allowing for a small change in their shape. All keep that one lattice. Each method's own would change its values. There is no dispersion term, spin–orbit coupling, temperature or zero-point expansion of the lattice.", "lab_check": "For modes of heavier atoms, r²SCAN passed a check against 45 measured lines in semiconductors, with none in an oxide. It found no mode for one. Its harmonic values of the rest were 2.0% off on average and 9% at worst, and its changes between defects in one host were 8% off, with the right sign in 269 of the 270 that were over 3%. HSE06 was about 2% off, and PBEsol and RPBE 3 to 4% too low. Over both H and heavier atoms, 45 isotope shifts were 4.6% off. Most of the measured lines were read in abstracts, reviews and tables, and no mode in a gap of the host's bands was among them.", "known_error": "In 95 defects in oxides, nitrides and other crystals with wide gaps, a cell of about twice this size changed local modes by 0.5% on average and 2.6% at most, but for one that relaxed otherwise. A 2×2×2 k-mesh changed those of about 120 defects by 0.2% on average and 3% at most. Harder PAW files at 950 eV changed 115 defects' modes by 0.5% on average and 7% at most. Moving every atom changed three defects' by at most 0.2%. A mode near a band's edge can count as local in one cell and not in another, and one can be missed if it's weakly localised, above all in a gap, or if it lies mostly on a displaced neighbour. Under 1,000 cm⁻¹ HSE06's values, which come from its forces, are now and then rough. ", "definitions": "A local mode here lies outside the perfect crystal's phonon bands (over 1% above their top, or in a gap and 2.5% clear of them), and has at least 30% of its kinetic energy on the light atoms and their neighbours. The defect's other atoms may have modes of their own, which are given apart, and only where they were calculated and lie over 2% above the bands. The point group is that of the atoms within about 3 Å of the defect, to 0.05 Å. Modes that it makes degenerate are given as one, at their mean, since the cell's shape and its k-points can split them, and can lower the point group too. Wavenumbers are harmonic unless they're called anharmonic, and are for each element's commonest isotope. Whether a mode shows in infrared absorption or Raman scattering isn't calculated. A light atom's force constants and own wavenumbers are with every other atom held, along its three principal axes, and aren't lines of a spectrum. Its quartiles are those of the wavenumbers among which its kinetic energy along that axis is shared once all atoms move. Inside the host's bands these are rough, since they rest mostly on the perfect crystal's force constants, and are no sharp lines. A small v is a vacancy.", "notes": ["In the search this charge was not stable in r²SCAN, so it may not occur in equilibrium.", "In r²SCAN an empty level lies only 0.17 eV above a filled one of the same spin, which can soften its modes too much.", "PBEsol has no values, as its electrons didn't keep one state with a gap."], "structure_in_r²SCAN": {"shape": "One O lies 0.69 Å from a 4-fold site of O, with 1 O at 1.36 Å and 2 Zn at 2.02 to 2.03 Å. Of the host's other atoms, these have drawn apart: Zn–O from 1.97 to 2.80 Å and O–Zn from 1.98 to 2.81 Å.", "point_group": "C1", "atoms_Å": {"O#1": "0.000 0.000 0.000", "O#2": "-0.997 0.495 0.781", "Zn#3": "1.385 -0.943 1.120", "Zn#4": "-0.465 0.204 -1.964"}, "largest_force_left_eV/Å": 0.009}, "electrons_in_r²SCAN": {"net_spin_μB": 1, "moments_in_the_atoms'_spheres_μB": {"O#1": 0.31, "O#2": 0.32}, "least_gap_within_one_spin_at_the_k_point_eV": 0.17, "energies_of_other_net_spins_above_it_unrelaxed_eV": {"3 μB": 2.42}}, "top_of_the_host's_phonon_bands_in_r²SCAN": "584 cm⁻¹, from the force constants of a perfect cell of 140 sites. Those lack the long-range field of the longest longitudinal optical waves, which may lie higher, or in a gap. Without that field a gap among the optical bands can also close, and a mode in it then isn't listed.", "local_modes": [{"r²SCAN_wavenumber_cm⁻¹": 1015, "degeneracy": 1, "lies": "74% above the host's phonon bands", "motion": "It mainly stretches O#2–O#1.", "shares_of_its_kinetic_energy": {"O#1": 0.49, "O#2": 0.49}, "moves_for_a_longest_of_1": {"O#1": "0.74 -0.37 -0.56", "O#2": "-0.74 0.36 0.57"}, "changes_of_bonds_with_those_moves": {"O#1–O#2": 2.0, "O#1–Zn#3": -0.35, "O#1–Zn#4": -0.32}, "direction_of_O#1's_move": "56° from the c axis", "isotopes_in_r²SCAN": [{"change": "¹⁸O in place of ¹⁶O at O#1", "wavenumber_cm⁻¹": 986, "shift_cm⁻¹": -28.1}, {"change": "¹⁸O in place of ¹⁶O at O#2", "wavenumber_cm⁻¹": 987, "shift_cm⁻¹": -27.9}], "by_method_cm⁻¹": {"r²SCAN": 1015, "HSE06": 1283, "RPBE": 907}, "methods'_range_as_%_of_their_mean": 35.3}], "light_atoms_in_r²SCAN": [{"atom": "O#1", "neighbours_Å": {"O#2": 1.36, "Zn#3": 2.015, "Zn#4": 2.029}, "principal_axes": [{"axis": "-0.74 0.38 0.55", "force_constant_eV/Å²": 31.6, "own_wavenumber_cm⁻¹": 733, "quartiles_cm⁻¹": [260, 520, 1010]}, {"axis": "0.44 -0.34 0.83", "force_constant_eV/Å²": 11.0, "own_wavenumber_cm⁻¹": 432, "quartiles_cm⁻¹": [430, 440, 450]}, {"axis": "0.51 0.86 0.09", "force_constant_eV/Å²": 1.43, "own_wavenumber_cm⁻¹": 156, "quartiles_cm⁻¹": [120, 140, 170]}]}], "bonds_by_method_Å": {"O#1–O#2": {"r²SCAN": 1.36, "HSE06": 1.309, "RPBE": 1.411}}, "host_crystal": {"primitive_cell_Å": ["3.2354 0.0000 0.0000", "-1.6177 2.8020 0.0000", "0.0000 0.0000 5.2115"], "supercell_matrices": {"72 sites": [[-1, -3, -1], [1, 3, -1], [3, 0, -1]]}}, "run_times": ["r²SCAN relaxation, force constants and local modes, in VASP, in the small cell (73 atoms): 6,938 s on 16 vCPUs (AMD EPYC).", "HSE06 relaxation and displacements, in VASP, in the small cell (73 atoms): 7,540 s on 32 vCPUs (AMD EPYC).", "PBEsol relaxation and displacements, in VASP, in the small cell (73 atoms): 2,949 s on 16 vCPUs (AMD EPYC).", "RPBE relaxation and displacements, in VASP, in the small cell, begun again by direct minimisation as density mixing had failed (73 atoms): 3,649 s on 16 vCPUs (AMD EPYC).", "r²SCAN single point at another spin, in VASP, in the small cell (73 atoms): 626 s on 16 vCPUs (AMD EPYC)."]}